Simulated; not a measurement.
{"formula": "BaIr2Ge2", "space_group": "P2_1/c", "property": "Bader charges", "method": {"name": "r²SCAN, with Bader's analysis of the density", "program": "our DFT code", "known_error": "In our tests on over 100 crystals, our DFT code's and VASP's mean charges of an element differed by 0.01 e in the median, and by about 0.3 e at most, in perchlorates, where our DFT code's match a calculation with all the electrons."}, "notes": ["Sites are numbered by element in the order of the structure's list, and are given only where an element's atoms differ by 0.05 e or more.", "A Bader charge is not an oxidation state: in a salt it's usually smaller, and in an alloy it also counts how the atoms share the space.", "Our own script averages the atoms' charges, and gives any maximum of the density on a bond between two like atoms of a non-metal or metalloid to those atoms.", "Electrons between the atoms, as in an electride, count as an atom's unless the density has a maximum there.", "The values leave out spin–orbit coupling."], "structure": {"cell": {"a": 8.206, "b": 6.735, "c": 7.96, "beta": 93.74}, "sites": [["Ba", "4e", 0.232, 0.1177, -0.0029], ["Ir", "4e", 0.1441, 0.6643, 0.168], ["Ir", "4e", 0.3751, 0.6035, 0.89], ["Ge", "4e", 0.0728, 0.5829, 0.8656], ["Ge", "4e", 0.4419, 0.6498, 0.1906]], "relaxed_in": "r²SCAN", "starting_structure": "a guess, made by putting other elements into another crystal's structure, and relaxing or resizing it with learned potentials"}, "values": {"mean_charges_e": {"Ba": 1.35, "Ir": -0.95, "Ge": 0.27}, "charges_of_unlike_sites_e": {"Ir1": -1.0, "Ir2": -0.89}, "mean_basin_volumes_Å3": {"Ba": 26.2, "Ir": 24.2, "Ge": 17.6}}, "ground_state": {"method": "r²SCAN", "program": "our DFT code", "energy_above_hull_meV_per_atom": 0, "magnetic_order": "none"}, "run_times": {"this_property": ["Our DFT code, r²SCAN single point with Bader charges (20 atoms, 200 k-points): 87 s on 16 vCPUs (Intel Xeon)."]}}